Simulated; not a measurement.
{"formula": "Ca2Ag5Al5", "space_group": "Amm2", "property": "Bader charges", "method": {"name": "r²SCAN, with Bader's analysis of the density", "program": "our DFT code", "known_error": "In our tests on over 100 crystals, our DFT code's and VASP's mean charges of an element differed by 0.01 e in the median, and by about 0.3 e at most, in perchlorates, where our DFT code's match a calculation with all the electrons."}, "notes": ["Sites are numbered by element in the order of the structure's list, and are given only where an element's atoms differ by 0.05 e or more.", "A Bader charge is not an oxidation state: in a salt it's usually smaller, and in an alloy it also counts how the atoms share the space.", "Our own script averages the atoms' charges, and gives any maximum of the density on a bond between two like atoms of a non-metal or metalloid to those atoms.", "Electrons between the atoms, as in an electride, count as an atom's unless the density has a maximum there."], "structure": {"cell": {"a": 5.354, "b": 10.256, "c": 8.842}, "sites": [["Ca", "2a", 0, 0, 0], ["Ca", "2b", 0.5, 0, 0.3772], ["Ag", "2a", 0, 0, 0.6324], ["Ag", "4d", 0, 0.1908, 0.4041], ["Ag", "4e", 0.5, 0.1818, 0.9467], ["Al", "2b", 0.5, 0, 0.746], ["Al", "8f", 0.2504, 0.2234, 0.6737]], "relaxed_in": "r²SCAN", "starting_structure": "a guess, made by putting other elements into another crystal's structure, and relaxing or resizing it with learned potentials"}, "values": {"mean_charges_e": {"Ca": 1.43, "Ag": -1.39, "Al": 0.82}, "charges_of_unlike_sites_e": {"Ag1": -1.33, "Ag2": -1.28, "Ag3": -1.53, "Al1": 0.33, "Al2": 0.94}, "mean_basin_volumes_Å3": {"Ca": 15.8, "Ag": 28.2, "Al": 14.1}}, "ground_state": {"method": "r²SCAN", "program": "our DFT code", "energy_above_hull_meV_per_atom": 37, "magnetic_order": "none"}, "notes_on_the_results": {"notes": ["The remaining notes are on the crystal's structure and ground state.", "Another structure of this formula, one built by analogy with a form of Sr₂Ag₅Al₅, in space group Pmmm, lies 35 meV per atom below the crystal."]}, "run_times": {"this_property": ["Our DFT code, r²SCAN single point with Bader charges (12 atoms, 360 k-points): 54 s on 4 vCPUs (AMD EPYC)."]}}